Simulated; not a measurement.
{"formula": "BeMoN2", "space_group": "P6_3mc", "property": "Bader charges", "method": {"name": "r²SCAN, with Bader's analysis of the density", "program": "our DFT code", "known_error": "In our tests on over 100 crystals, our DFT code's and VASP's mean charges of an element differed by 0.01 e in the median, and by about 0.3 e at most, in perchlorates, where our DFT code's match a calculation with all the electrons."}, "notes": ["Sites are numbered by element in the order of the structure's list, and are given only where an element's atoms differ by 0.05 e or more.", "A Bader charge is not an oxidation state: in a salt it's usually smaller, and in an alloy it also counts how the atoms share the space.", "Our own script averages the atoms' charges, and gives any maximum of the density on a bond between two like atoms of a non-metal or metalloid to those atoms."], "caution": "The crystal's structure or ground state is in some doubt; see the notes after the results.", "structure": {"cell": {"a": 2.83, "c": 10.313}, "sites": [["Be", "2b", "1/3", "2/3", 0], ["Mo", "2b", "1/3", "2/3", 0.2238], ["N", "2b", "1/3", "2/3", 0.5867], ["N", "2b", "1/3", "2/3", 0.8439]], "relaxed_in": "r²SCAN", "starting_structure": "a guess, made by putting other elements into another crystal's structure, and relaxing or resizing it with learned potentials"}, "values": {"mean_charges_e": {"Be": 1.72, "Mo": 1.66, "N": -1.69}, "charges_of_unlike_sites_e": {"N1": -1.84, "N2": -1.54}, "mean_basin_volumes_Å3": {"Be": 1.6, "Mo": 10.3, "N": 11.9}}, "ground_state": {"method": "r²SCAN", "program": "our DFT code", "energy_above_hull_meV_per_atom": 49, "magnetic_order": "none"}, "notes_on_the_results": {"notes": ["The remaining notes are on the crystal's structure and ground state.", "The crystal lies 49 meV per atom above another structure of this formula, one from our own calculations in space group P6_3mc too but with its atoms arranged differently.", "At its size, the gap in r²SCAN is typically 20 to 40% too narrow, by our tests, and can be under half the real one."]}, "run_times": {"this_property": ["Our DFT code, r²SCAN single point with Bader charges (8 atoms, 676 k-points): 17 s on 4 vCPUs (Intel Xeon)."]}}